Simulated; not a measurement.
{"title": "Diffusion of W through Ti₂AlC, as an interstitial", "series": ["Guests in Ti₂AlC, between the sites", "W in conducting carbides, between the sites"], "method": "Plane-wave PAW DFT in our DFT code, in a neutral periodic cell of the ideal crystal, of fixed size, at 0 K, with no zero-point energy or spin–orbit coupling. The learned potential PET-OMat-S 1.0 proposed starting structures, and gives none of the values. r²SCAN relaxed them with quicker settings: a 2×2×2 k-mesh, a smearing of 0.2 eV, coarser grids, larger cores for a host's late metals, and plane waves that fade out around 390 eV. r²SCAN's energies are single points at those structures, on a 6×6×5 mesh (interpolated from a coarser one) with that cutoff at 390 eV and a search for lower electronic and magnetic states, and are extrapolated from a smearing of 0.1 eV to none. PBEsol, RPBE and optB86b-vdW gave single points on the coarse mesh, with spin only where r²SCAN has moments and with those structures stretched to each one's own lattice, and take r²SCAN's correction for the mesh. ", "search": "Since a low form had been set aside, a wider search let a displaced atom go about 6.1 Å from the guest, in place of 4.7. That one is kept, and with the quicker settings its highest saddle lay 0.53 eV lower in r²SCAN. In it the potential found 31 forms and tried 159 paths between them. Over all the searches, r²SCAN made 46 relaxations, screened the saddles that could matter by single points, and made 18 climbing-image elastic bands, from bent starts. No saddle's vibrations were calculated. The search lets the guest push out a host atom that stays near, but adds no other defect to the ideal crystal. This is diffusion through the perfect lattice, while in a real film grain boundaries are often much faster.", "definitions": "The migration barrier is the highest saddle of the lowest path found on which the guest can travel without end, over the defect's lowest form. The highest saddle over the guest's own element is the solution energy plus the barrier. The guest comes from body-centred cubic W. The host's formation energy takes its carbon from diamond. A relaxation volume is by how much the defect would swell the crystal at a fixed shape (which the bulk modulus also assumes), and directions are on the conventional cell's three axes.", "known_errors": "Interstitials' barriers in compounds haven't been checked against measurements. In tests, a final mesh 1.6 times as dense moved 9 barriers by 0.01 eV on average (0.4% of their size, and 0.03 eV at most), and 21 vacancies' formation energies by 0.03 eV on average (1.4% of their size, and 0.13 eV at most). Cells of twice the size moved 14 barriers by 0.09 eV on average (3.0% of their size, and 0.39 eV at most), and 12 vacancies' formation energies by 0.07 eV on average (2.3% of their size, and 0.29 eV at most). VASP in our DFT code's place moved 7 barriers by 0.01 eV on average (0.3% of their size, and 0.02 eV at most), and 4 vacancies' formation energies by 0.01 eV on average (0.3% of their size, and 0.02 eV at most). The search can miss a lower path or form. Of 53 routes that a test searched again, twice as hard and with other potentials, 4 ended with a saddle or a resting form over 0.1 eV lower, and 2 with one that much higher, by up to 23% of the barrier. ", "doubts": ["Some of these results are doubtful; see the notes after them."], "host": {"name": "Ti₂AlC", "structure": "layered MAX phase", "space_group": "P6_3/mmc (194)", "r²SCAN lattice constants, Å": [3.055, 3.055, 13.717], "r²SCAN bulk modulus, GPa": 147, "supercell": "128 sites, at least 12.22 Å from their images", "formation energy, eV per atom": {"r²SCAN": -0.83, "PBEsol": -0.77, "RPBE": -0.74, "optB86b-vdW": -0.77}, "r²SCAN mean Bader charges, e": {"Ti": 1.45, "Al": -0.82, "C": -2.07}}, "values": {"migration barrier, eV": {"r²SCAN": 0.28, "PBEsol": 0.45, "RPBE": 0.36, "optB86b-vdW": 0.33}, "solution energy, eV": {"r²SCAN": 2.71, "PBEsol": 2.58, "RPBE": 2.6, "optB86b-vdW": 2.57}, "highest saddle over the guest's own element, eV": {"r²SCAN": 3.0, "PBEsol": 3.04, "RPBE": 2.96, "optB86b-vdW": 2.9}, "directions": "That barrier is for travel within the (0 0 1) plane or any equivalent.", "migration barrier in all three dimensions (an upper bound), eV": {"r²SCAN": 6.66, "PBEsol": 6.47, "RPBE": 6.16, "optB86b-vdW": 6.29}, "with the guest never resting on a host atom's site": {"lowest such form over the lowest of all, eV": {"r²SCAN": 0.01, "PBEsol": 0.16, "RPBE": 0.07, "optB86b-vdW": 0.03}, "migration barrier from that form, eV": {"r²SCAN": 0.27, "PBEsol": 0.29, "RPBE": 0.29, "optB86b-vdW": 0.3}}, "agreement": "r²SCAN, PBEsol, RPBE and optB86b-vdW put the migration barrier from 0.28 to 0.45 eV, a spread of 61% of r²SCAN's value."}, "rates": {"about": "Each is log₁₀ of a rate in s⁻¹, as ν exp(−E/kT) with that functional's energy. ν is 2.2 THz, the frequency in a sine-shaped well of the limiting hop's r²SCAN height, length and mass. That leaves out the entropy and the number of equivalent hops, which can add two or more decades, and an error of 0.1 eV is 0.75 decades at 400 °C. Where the barrier is under a few kT, this law doesn't hold.", "one interstitial's passages over the highest saddle": {"100 °C": {"r²SCAN": 8.5, "PBEsol": 6.2, "RPBE": 7.4, "optB86b-vdW": 7.9}, "400 °C": {"r²SCAN": 10.2, "PBEsol": 9.0, "RPBE": 9.6, "optB86b-vdW": 9.9}, "800 °C": {"r²SCAN": 11.0, "PBEsol": 10.2, "RPBE": 10.6, "optB86b-vdW": 10.8}}}, "the lowest form, in r²SCAN": {"form": "The guest is on a site of Ti, 0.07 Å from its centre. Empty or shared sites: Al (3.0 Å from the guest), Al (5.3 Å from the guest). An atom of Ti (2.6 Å from the guest) lies off the sites, 2.45 Å from an atom of Al. An atom of Al (4.3 Å from the guest) lies off the sites, 2.41 Å from an atom of Al. An atom of Al (6.1 Å from the guest) lies off the sites, 2.41 Å from an atom of Al.", "guest's nearest atoms' distances, Å": {"C": [2.08, 2.09, 2.1], "Ti": [2.62]}, "guest's moment, μB": 0.06, "relaxation volume, Å³": 11.6, "atoms around the guest (x y z from it, Å)": "C 0.04 1.77 -1.10; C -1.50 -0.88 -1.16; C 1.56 -0.85 -1.12; Ti 1.18 0.20 2.33; Al -1.47 0.80 2.30; Ti -1.50 0.91 -2.27; Ti 0.05 -1.77 -2.27; Ti 1.59 0.91 -2.24; Ti -3.01 -0.01 0.01; Ti 1.56 -2.59 0.09; Ti -1.49 2.64 0.07; Ti -1.53 -2.64 0.01; Ti 1.58 2.63 0.12; Al -0.17 -2.01 2.31; Ti 3.10 0.02 0.10"}, "the highest saddle, in r²SCAN": {"on a hop in which": "the guest moves 1.21 Å", "guest's nearest atoms' distances, Å": {"Al": [2.45, 2.6, 2.67, 3.04, 3.06], "Ti": [2.58, 2.58, 3.07, 3.07, 3.14, 3.14]}, "guest's moment, μB": 0.0, "relaxation volume, Å³": 9.8, "atoms around the guest (x y z from it, Å)": "Al 1.96 -1.46 0.00; Ti -1.00 0.54 2.31; Ti -1.00 0.54 -2.31; Al -1.10 2.35 0.00; Al -2.65 -0.29 0.00; Al 2.01 2.28 0.00; Al -0.97 -2.90 0.00; Ti 2.06 0.51 2.22; Ti 2.06 0.51 -2.22; Ti 0.53 -2.09 2.28; Ti 0.53 -2.09 -2.28"}, "path": {"about": "Energies here are r²SCAN's with the quicker settings, over form A, which is the lowest with the final ones. These hops can be repeated without end, and each round advances the guest by 2.65 Å along [1 -1 0] on average.", "forms": {"A": {"energy, eV": 0.0, "form": "The guest is on a site of Ti, 0.07 Å from its centre. Empty or shared sites: Al (3.0 Å from the guest), Al (5.3 Å from the guest). An atom of Ti (2.6 Å from the guest) lies off the sites, 2.45 Å from an atom of Al. An atom of Al (4.3 Å from the guest) lies off the sites, 2.41 Å from an atom of Al. An atom of Al (6.1 Å from the guest) lies off the sites, 2.41 Å from an atom of Al."}, "B": {"energy, eV": 0.0, "form": "The guest lies off the sites, 0.95 Å from the nearest. Empty or shared sites: Al (1.0 Å from the guest), Al (3.4 Å from the guest). An atom of Al (2.5 Å from the guest) lies off the sites, 2.41 Å from an atom of Al. An atom of Al (4.2 Å from the guest) lies off the sites, 2.44 Å from an atom of Al."}, "C": {"energy, eV": 0.02, "form": "The guest is on a site of Al, 0.64 Å from its centre. Empty or shared site: Al (3.7 Å from the guest). An atom of Al (2.6 Å from the guest) lies off the sites, 2.41 Å from an atom of Al. An atom of Al (5.0 Å from the guest) lies off the sites, 2.41 Å from an atom of Al."}}, "hops": [{"from": "B", "to": "C", "in which": "an atom of Al moves 1.62 Å, an atom of Al moves 1.61 Å, the guest moves 1.54 Å and an atom of Al moves 1.43 Å", "top, eV": 0.22}, {"from": "C", "to": "B", "in which": "the guest moves 1.21 Å", "top, eV": 0.26}, {"from": "B", "to": "B", "in which": "an atom of Al moves 2.27 Å, an atom of Al moves 1.73 Å and an atom of Al moves 1.73 Å", "top, eV": 0.21}]}, "notes_on_the_results": {"doubts": ["With the quicker settings r²SCAN also found a structure 0.17 eV under the lowest interstitial, in which the defect has come apart or disordered the host. It isn't counted.", "The search stopped with hops still untried that might give a lower path."]}, "run_times": ["r²SCAN relaxation of the perfect supercell, in our DFT code (128 atoms): 74 s on 16 vCPUs (AMD EPYC).", "r²SCAN single points at the full cutoff, on the fine mesh with a search for lower electronic states, and on the coarse mesh, in our DFT code (128 atoms): 352 s on 32 vCPUs (AMD EPYC).", "single points in PBEsol, RPBE, optB86b-vdW, in our DFT code (128 atoms): 175 s on 8 vCPUs (AMD EPYC).", "relaxations of a reference crystal or molecule in each functional, in our DFT code, 10 runs (1 to 8 atoms): 4 to 49 s each on 8 vCPUs (AMD EPYC, Intel Xeon).", "a search for forms and paths with the learned potential PET-OMat-S 1.0, which only proposes structures, 2 runs (129 atoms): 3,197 to 3,477 s each on 8 vCPUs (AMD EPYC).", "a stretch of the search for the lowest path, which is many r²SCAN relaxations and elastic bands, in our DFT code, 17 runs (129 atoms): 1,870 to 8,723 s each on 16 vCPUs (AMD EPYC, Intel Xeon).", "a stretch of the search for the lowest path, which is many r²SCAN relaxations and elastic bands, in our DFT code (129 atoms): 514 s on one H100.", "r²SCAN single points at the full cutoff, on the fine mesh with a search for lower electronic states, and on the coarse mesh, in our DFT code, 7 runs (129 atoms): 27 to 61 s each on one H100.", "single points in PBEsol, RPBE, optB86b-vdW, in our DFT code (129 atoms): 72 s on one H100.", "single points in HSE06, in our DFT code (129 atoms): 86 s on one H100."]}